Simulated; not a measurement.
{"property": "segregation of a dopant, solute or vacancy to a planar fault", "host": "GaN", "host_structure": "wurtzite", "fault": "I1 stacking fault on (0 0 0 1)", "guest": "Si on a site of N, at a charge of −1", "series": ["Guests on sites of N at the I1 stacking fault on (0 0 0 1) in wurtzite GaN"], "definition": "A segregation energy is that of the cell with the guest at a site, less that with it at the reference, 11.3 Å from the fault's middle. A negative one means that the fault binds the guest. The cell has a uniform background of opposite charge, and no free carriers. The record is for this charge alone, which needn't be the stable one. The fault is polar: in r²SCAN an electron's potential energy steps by −0.092 eV across it, as the height rises towards the cation face. So a negative guest lies 0.092 eV higher anywhere below the fault, until free carriers screen the step. Its energies are shifted to count from the crystal on the other side, with the repeated cell's own field taken out. Every method takes r²SCAN's step, so they agree more than they otherwise would.", "method": "r²SCAN, with plane waves and PAW, in a fixed periodic cell of 216 sites, in which the faults lie 23 Å apart and the guest 11.0 Å from its images. The learned potential PET-MAD, which knows no charge, relaxed 24 starts, with the guest or its neighbours pushed off each site. r²SCAN relaxed every atom, from each ideal site, shaken and without symmetry. The plane waves faded out smoothly about a cutoff of 510 eV, with Gaussian smearing of 0.01 eV, and energies are taken to zero width. The k-mesh was 2×2×1, shifted off Γ. The DFT code's search for lower electronic states ran on each final structure, and included magnetic ones. HSE06 and PBEsol repeated the main sites as single points on r²SCAN's structures, at 480 and 480 eV. The structures were scaled by 1.000 for PBEsol, which brings the pure host to that functional's own volume. There is no spin–orbit coupling, and no vibration or temperature. Neighbours are listed out to 2.37 Å, or to 1.22 times the nearest one's distance if that is more.", "known_errors": "No segregation energy has been checked against a measurement. Wider or longer cells moved ten guests' energies by 0.003 eV (3%) on average, and at most by 0.019. A search with about three times the starts, and harder shakes, changed one of 32 cases drawn at random by over 0.01 eV: an interstitial H, by 0.08. None of those guests had a lone pair.", "segregation_energy_on_the_site_nearest_the_fault's_middle_eV": {"r2SCAN": -0.068, "HSE06": -0.081, "PBEsol": -0.051}, "agreement": "The methods agree on the sign. They span 0.03, or 45% of their mean size.", "sites": [{"height_ang": 0.98, "segregation_energy_eV": {"r2SCAN": -0.068, "HSE06": -0.081, "PBEsol": -0.051}, "r2SCAN": {"without_the_guest": {"stacking": "cubic", "neighbours_ang": "3 Ga at 1.947, 1 Ga at 1.955", "bader_charge_e": -1.66}, "neighbours_ang": "3 Ga at 2.190, 1 Ga at 2.195", "move_off_the_site_ang": 0.02, "gap_on_a_mesh_that_misses_the_band_edges_eV": 1.86}}, {"height_ang": -1.62, "segregation_energy_eV": {"r2SCAN": 0.019, "HSE06": 0.011, "PBEsol": 0.028}, "r2SCAN": {"without_the_guest": {"stacking": "hexagonal", "neighbours_ang": "3 Ga at 1.946, 1 Ga at 1.953", "bader_charge_e": -1.66}, "neighbours_ang": "3 Ga at 2.188, 1 Ga at 2.206", "move_off_the_site_ang": 0.01, "gap_on_a_mesh_that_misses_the_band_edges_eV": 1.8}}, {"height_ang": 3.57, "segregation_energy_eV": {"r2SCAN": -0.003}, "r2SCAN": {"without_the_guest": {"stacking": "hexagonal", "neighbours_ang": "3 Ga at 1.946, 1 Ga at 1.953", "bader_charge_e": -1.67}, "neighbours_ang": "3 Ga at 2.189, 1 Ga at 2.199", "move_off_the_site_ang": 0.01, "gap_on_a_mesh_that_misses_the_band_edges_eV": 1.85}}, {"height_ang": -4.21, "segregation_energy_eV": {"r2SCAN": 0.097}, "r2SCAN": {"without_the_guest": {"stacking": "hexagonal", "neighbours_ang": "3 Ga at 1.946, 1 Ga at 1.953", "bader_charge_e": -1.67}, "neighbours_ang": "3 Ga at 2.189, 1 Ga at 2.201", "move_off_the_site_ang": 0.01, "gap_on_a_mesh_that_misses_the_band_edges_eV": 1.75}}, {"height_ang": -9.39, "segregation_energy_eV": {"r2SCAN": 0.093}, "r2SCAN": {"without_the_guest": {"stacking": "hexagonal", "neighbours_ang": "3 Ga at 1.946, 1 Ga at 1.953", "bader_charge_e": -1.67}, "neighbours_ang": "3 Ga at 2.189, 1 Ga at 2.201", "move_off_the_site_ang": 0.01, "gap_on_a_mesh_that_misses_the_band_edges_eV": 1.75}}, {"height_ang": 11.35, "role": "the reference", "stands_at_eV": 0.0, "r2SCAN": {"without_the_guest": {"stacking": "hexagonal", "neighbours_ang": "3 Ga at 1.946, 1 Ga at 1.953", "bader_charge_e": -1.67}, "neighbours_ang": "3 Ga at 2.189, 1 Ga at 2.201", "move_off_the_site_ang": 0.01, "gap_on_a_mesh_that_misses_the_band_edges_eV": 1.77}}], "clean_fault_r2SCAN": {"energy_mJ_per_m2": 25.0, "expansion_along_the_normal_ang": 0.005, "volume_for_each_site_ang3": 11.38}, "perfect_crystal_r2SCAN": {"space_group": "P6_3mc (186)", "unstrained_cell_to_which_the_indices_refer": {"a_ang": 3.184, "b_ang": 3.184, "c_ang": 5.184, "alpha": 90.0, "beta": 90.0, "gamma": 120.0}, "bulk_modulus_at_fixed_shape_and_sites_GPa": 197, "unstrained_gap_eV": 2.37}, "structures_r2SCAN": {"about": "The atoms are those nearest the guest, in Å from it, with z along the fault's normal.", "cell_ang": [[9.551, -5.514, 0.0], [0.0, 11.029, 0.0], [-1.592, 0.919, 23.334]], "at_a_height_of_0.98_ang": ["Si 0.000 0.000 0.000", "Ga 0.000 -2.061 0.742", "Ga 1.784 1.030 0.742", "Ga -1.785 1.030 0.742", "Ga 0.000 0.000 -2.195", "Ga 0.000 0.000 3.186", "N 1.652 -0.953 -2.676", "N -1.652 -0.953 -2.676", "N 0.000 1.907 -2.676", "N 1.651 2.849 0.028", "N 3.293 0.006 0.028", "N -1.642 -2.855 0.028", "N 1.641 -2.854 0.028", "N -3.293 0.006 0.028", "N -1.651 2.849 0.028", "N 0.000 -1.907 2.713", "N 1.651 0.954 2.712", "N -1.652 0.954 2.712"], "at_the_reference": ["Si 0.000 0.000 0.000", "Ga -1.783 1.029 0.745", "Ga 0.000 -2.058 0.746", "Ga 1.782 1.029 0.745", "Ga 0.000 0.000 -2.201", "Ga 0.000 0.000 3.184", "N 1.659 2.842 0.016", "N 3.291 0.016 0.016", "N -1.632 -2.858 0.016", "N 1.631 -2.858 0.016", "N -3.291 0.016 0.016", "N -1.660 2.842 0.016", "N 0.000 -1.903 -2.698", "N 1.648 0.952 -2.698", "N -1.649 0.952 -2.698", "N -1.652 0.954 2.710", "N 1.652 0.954 2.710", "N 0.000 -1.907 2.710"]}, "run_times": ["r²SCAN relaxation of the perfect crystal, in the DFT code (4 atoms): 12 s on 8 vCPUs (AMD EPYC).", "r²SCAN relaxation of a fault, with single points of it and of the perfect crystal, in the DFT code, 2 runs (18 to 38 atoms): 34 to 127 s each on 16 vCPUs (AMD EPYC).", "a search of a guest's sites and forms on the learned potential PET-MAD (216 atoms): 155 s on 16 vCPUs (AMD EPYC).", "r²SCAN runs of the wide cell without a guest, in the DFT code, 2 runs (216 atoms): 52 to 105 s each on 16 vCPUs (AMD EPYC, Intel Xeon).", "r²SCAN relaxation and single point of a guest at one site, in the DFT code, 6 runs (216 atoms): 385 to 856 s each on 16 vCPUs (Intel Xeon).", "HSE06 single points on r²SCAN's structures, in the DFT code (216 atoms): 1,952 s on 32 vCPUs (AMD EPYC).", "PBEsol search for the perfect crystal's volume, in the DFT code (4 atoms): 4 s on 8 vCPUs (AMD EPYC).", "PBEsol single points on r²SCAN's structures, in the DFT code, 3 runs (216 atoms): 186 to 243 s each on 16 vCPUs (Intel Xeon, Intel Xeon 6975P-C)."]}